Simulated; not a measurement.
{"formula": "Ra2CuHgO4", "space_group": "P4/mmm", "property": "effective masses", "method": {"name": "r²SCAN without spin–orbit coupling or phonons, as the bare bands' conductivity masses, averaged over each edge's carriers at 300 K", "program": "The DFT code and BoltzTraP2 26.3.1", "known_error": "We have no test on magnets, whose masses depend strongly on the functional."}, "notes": ["A carrier's mass is the harmonic mean over directions.", "The distance to the next band is the least at one k-point, among the states within 0.1 eV of the edge.", "The moments are held in their order, which a real crystal may have lost at 300 K. Another order, even of nearly the same energy, can halve or double a heavy mass.", "Values are capped at 50 mₑ. A heavier mass is only rough, and the interpolation's noise can make it far too light.", "The remaining notes are on the crystal's structure and ground state.", "One compound that might be among its lowest competing phases, Ra₈Cu₄Hg₄O₁₇ (structure by analogy, space group C2/m, with 33 atoms in its primitive cell), went uncalculated, so the energy above the hull may be too low.", "Nearly all the compounds of Ra from which the hull is built are copies of like elements' compounds, so a missing competing phase is likelier than usual.", "r²SCAN can choose the wrong magnetic order, or give one to a crystal that really has none."], "caution": "Some of these results are doubtful; see the notes after them.", "values": {"electron_mass_mₑ": 0.89, "electron_masses_by_direction_mₑ": {"in the ab plane": 0.6, "along c": "over 50"}, "electron_density_of_states_mass_mₑ": 1.9, "effective_density_of_conduction_states_at_300_K_per_cm3": 6.3e+19, "distance_to_the_next_conduction_band_of_its_spin_eV": 0.55, "hole_mass_mₑ": 0.52, "hole_masses_by_direction_mₑ": {"in the ab plane": 0.34, "along c": "over 50"}, "hole_density_of_states_mass_mₑ": 2.1, "effective_density_of_valence_states_at_300_K_per_cm3": 7.6e+19, "distance_to_the_next_valence_band_of_its_spin_eV": 1.0}, "structure": {"cell": {"a": 3.948, "c": 9.866}, "sites": [["Ra", "2g", 0, 0, 0.2001], ["Cu", "1c", 0.5, 0.5, 0], ["Hg", "1d", 0.5, 0.5, 0.5], ["O", "2f", 0, 0.5, 0], ["O", "2h", 0.5, 0.5, 0.2999]], "relaxed_in": "r²SCAN", "starting_structure": "a guess, made by putting other elements into another crystal's structure, with its cell estimated from like compounds, by learned potentials and a fit to DFT's volumes"}, "ground_state": {"method": "r²SCAN", "program": "dft", "energy_above_hull_meV_per_atom": 0, "magnetic_order": "antiferromagnetic"}, "notes_on_the_results": {"notes": ["Electrons: 0.60 mₑ in the ab plane and 1300 along c, with a harmonic mean of 0.89. Their density-of-states mass, with all bands and valleys, is 1.85 mₑ. At the edge's own wavevector, the next band of its spin lies 0.62 eV higher. Among the states within 0.1 eV of the edge, that vertical distance falls to about 0.55 eV.", "Holes: 0.34 mₑ in the ab plane and 6200 along c, with a harmonic mean of 0.52. Their density-of-states mass, with all bands and valleys, is 2.09 mₑ. At the edge's own wavevector, the next band of its spin lies 1.20 eV lower. Among the states within 0.1 eV of the edge, that vertical distance falls to about 1.00 eV.", "The gap of these bands, 0.29 eV, is well under HSE06's, 1.86, but HSE06 can overstate the gaps of such compounds, so either may be the nearer.", "The magnetic cell is twice as large as the crystal's primitive cell. That folds the bands, so the next band can be the same one, brought from another wavevector.", "The remaining notes are on the crystal's structure and ground state.", "Without a U, the gap in r²SCAN of a compound with moments on an open d shell can be several times too narrow."]}, "run_times": {"this_property": ["r²SCAN single point with band energies, 7 runs (16 atoms, 147 k-points, spin-polarised): from 12 s (bands at 30 k-points) to 3.0 min (bands at 251 k-points) on 16 vCPUs, summing to 12 min.", "BoltzTraP2, band interpolation and Boltzmann transport (16 atoms, 4 bands, 554 irreducible k-points): 15 s on 4 vCPUs (AMD EPYC).", "Together these used 3.2 vCPU-hours."]}}